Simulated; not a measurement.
{"material": "C2/m As₂Te₃(001) on R-3m Bi₂Te₃(0001)", "family": "junctions of semiconductors and insulators", "design": {"substrate": "Bi2Te3", "film": "As2Te3", "fit": 1}, "method": "One abrupt interface between two stoichiometric slabs in vacuum, at 0 K, with the film strained to the substrate. Indices are on the axes of each space group's standard setting. Each crystal was relaxed beforehand in r²SCAN+rVV10 in VASP. The learned potential PET-MAD ranked its faces and endings, and with D3 chose the arrangement, and but for magnetic metals and some other magnets set the film's thinning and inner displacements and each slab's far face, which DFT holds as they are. r²SCAN+rVV10 in our DFT code (PAW, 480 eV, dipole correction) relaxed up to 6 Å on each side of the interface, and the same atoms of each slab alone, for up to three pairs of endings. The values are those of the pair with the highest work of separation less the cost of its two cuts, which is the potential's less what the bare slabs gain in DFT. Band edges are those of the unstrained bulk crystals in HSE06, plus any spin–orbit shift, lined up by the atoms' potentials in each slab's middle, and followed to the interface along any field there. The spin–orbit shifts of Bi₂Te₃ and As₂Te₃ are HSE06's own, on that build. They're how far the whole zone's edges move, against the mean potential, when the coupling is turned on.", "check_against_measurements": {"summary": "The valence offsets were compared with published measurements on 103 pairs, whatever face was measured, and the conduction offsets on 40, many of them derived from measured gaps. They were 0.91 and 0.93 eV off (root mean square). Half of the valence offsets were within 0.38 eV, but 19 missed by over 1 eV, and the worst by 3.9 eV. Sorted afterwards, those with a face that is said to be made neutral by a partly filled plane, or with a warning of a field, did no better than predicting no change, and those with a gap of over 6 eV were about 1.2 eV off. The work and the dipole are unchecked. About a fifth of the library was added after this comparison: most of its magnets, ordered alloys and semimetals, every crystal of over 24 atoms, and those with Pr, Nd or a noble gas.", "properties": {"valence offset": {"bar": "missed, with a mean error in a change of 0.92 eV, against a bar of 0.35 and 1.76 for predicting no change", "least_change_taken_as_resolved": "0.95 eV"}, "conduction offset": {"bar": "missed, with a mean error in a change of 0.70 eV, against a bar of 0.35 and 1.42 for predicting no change", "least_change_taken_as_resolved": "0.95 eV"}}}, "known_limit": "Our DFT code often warns that a k-mesh, which is shifted off Γ, lacks the crystal's symmetry. For 107 bulk crystals with that warning, the HSE06 gaps were within 0.1 eV of VASP's. Its effect on the slabs is untested.", "warnings": ["Nothing tests how far the two crystals would react in time, or whether this interface could be grown. Other faces, endings or oxygen contents can give very different values."], "caution": "Some of these results are doubtful; see the notes after them.", "substrate": {"formula": "Bi2Te3", "space_group": "R-3m", "lattice_lengths_A": [4.393, 4.393, 31.582], "face": "(0001)", "cells_in_the_ending": 1, "outer_planes_before_relaxing": "Te, Bi at 1.7 Å", "on_the_relaxed_bare_face": "each element's outermost atom lies at a depth of 0.0 Å for Te and 1.7 Å for Bi", "hse06_gap_eV": 0.08, "r2scan_rvv10_gap_without_spin_orbit_coupling_eV": 0.72, "spin_orbit_coupling_included": true, "bare_ionisation_energy_eV": 5.3, "bare_electron_affinity_eV": 5.21}, "film": {"formula": "As2Te3", "space_group": "C2/m", "lattice_lengths_A": [14.653, 4.022, 10.022], "face": "(001)", "cells_in_the_ending": 1, "outer_planes_before_relaxing": "As, Te at 1.0 Å, Te at 1.5 Å, As at 3.0 Å", "on_the_relaxed_bare_face": "each element's outermost atom lies at a depth of 0.0 Å for As and 0.8 Å for Te", "note": "The lattice lengths are the unstrained crystal's, and the bare levels the strained film's.", "hse06_gap_eV": 0.58, "r2scan_rvv10_gap_without_spin_orbit_coupling_eV": 0.57, "spin_orbit_coupling_included": true, "bare_ionisation_energy_eV": 4.79, "bare_electron_affinity_eV": 4.21}, "fit": "4 cells of As₂Te₃(001) on 7 of Bi₂Te₃(0001), with [110] along [10-10], in 117.0 Å² and 225 atoms; the film is strained by +1.2% and −1.9% in the plane and +1.1% along its normal", "values": {"valence_offset_eV": null, "conduction_offset_eV": null, "work_of_separation_J_per_m2": 0.29, "shortest_distance_across_A": 3.36, "interface_dipole_eV": null, "alignment": null}, "standard_errors": {}, "definitions": {"valence_offset_eV": "The film's valence edge less the substrate's.", "conduction_offset_eV": "The film's conduction edge less the substrate's.", "work_of_separation_J_per_m2": "The energy to part the interface into two relaxed slabs, with the film still strained.", "shortest_distance_across_A": "The shortest distance between an atom of the substrate and one of the film.", "interface_dipole_eV": "How far joining raises the film's levels against the substrate's, from where a common vacuum level puts them."}, "search": ["the learned potential PET-MAD, with D3's dispersion, relaxed 32 placings, and has a work of separation of 0.32 J/m² for this one", "Bi₂Te₃ ends, before relaxing and in one cell of its face, in Te, Bi at 1.7 Å", "As₂Te₃ ends, before relaxing and in one cell of its face, in As, Te at 1.0 Å, Te at 1.5 Å, As at 3.0 Å"], "other_endings": [], "bonding": "shortest distance across 3.36 Å (As–Te, the film's atom first); contacts within 1.17 times their covalent radii and 0.7 Å of both atoms' shortest: none", "structure": {"cell_A": [[0.0, 7.609, 0.0], [-15.376, -3.805, 0.0], [0.0, 0.0, 76.8]], "symbols": "Te Bi Te Bi Te Te Bi Te Bi Te Te Bi Te Bi Te Te Bi Te Bi Te Te Bi Te Bi Te Te Bi Te Bi Te Te Bi Te Bi Te Te Bi Te Bi Te Te Bi Te Bi Te Te Bi Te Bi Te Te Bi Te Bi Te Te Bi Te Bi Te Te Bi Te Bi Te Te Bi Te Bi Te Te Bi Te Bi Te Te Bi Te Bi Te Te Bi Te Bi Te Te Bi Te Bi Te Te Bi Te Bi Te Te Bi Te Bi Te Te Bi Te Bi Te As Te Te As Te Te As Te Te As As Te Te As Te Te As Te Te As As Te Te As Te Te As Te Te As As Te Te As Te Te As Te Te As As Te Te As Te Te As Te Te As As Te Te As Te Te As Te Te As As Te Te As Te Te As Te Te As As Te Te As Te Te As Te Te As As Te Te As Te Te As Te Te As As Te Te As Te Te As Te Te As As Te Te As Te Te As Te Te As As Te Te As Te Te As Te Te As", "substrate_atoms": 105, "positions_from_the_learned_potential_A": [[-13.17, 0.0, 8.36], [-10.98, 1.27, 10.07], [-13.18, 2.54, 12.13], [-13.18, 0.0, 14.17], [-10.98, 1.27, 15.89], [-13.18, 2.54, 18.9], [-10.98, 3.8, 20.62], [-10.98, 1.27, 22.66], [-13.18, 2.54, 24.7], [-10.98, 3.8, 26.41], [-10.98, 1.27, 29.43], [-13.18, 2.54, 31.15], [-13.19, 0.02, 33.21], [-11.01, 1.28, 35.24], [-13.17, 2.59, 36.97], [-8.78, 0.0, 8.36], [-6.58, 1.27, 10.07], [-8.78, 2.54, 12.13], [-8.79, 0.0, 14.17], [-6.59, 1.27, 15.89], [-8.79, 2.54, 18.9], [-6.59, 3.8, 20.62], [-6.59, 1.27, 22.66], [-8.79, 2.54, 24.7], [-6.59, 3.8, 26.41], [-6.59, 1.27, 29.43], [-8.79, 2.54, 31.15], [-8.8, 0.02, 33.19], [-6.61, 1.23, 35.2], [-8.75, 2.58, 36.89], [-10.98, 3.81, 8.36], [-8.78, 5.08, 10.07], [-10.98, -1.26, 12.13], [-10.98, 3.8, 14.17], [-8.79, 5.07, 15.89], [-10.98, -1.27, 18.9], [-8.79, -0.0, 20.62], [-8.79, 5.07, 22.66], [-10.98, -1.27, 24.7], [-8.79, -0.0, 26.41], [-8.79, 5.07, 29.43], [-10.98, -1.27, 31.15], [-10.99, 3.81, 33.19], [-8.78, 5.11, 35.21], [-11.0, -1.25, 36.97], [-4.39, 0.0, 8.36], [-2.19, 1.27, 10.07], [-4.39, 2.54, 12.13], [-4.39, 0.0, 14.17], [-2.2, 1.27, 15.89], [-4.39, 2.54, 18.9], [-2.2, 3.8, 20.62], [-2.2, 1.27, 22.66], [-4.39, 2.54, 24.7], [-2.2, 3.8, 26.41], [-2.2, 1.27, 29.43], [-4.39, 2.54, 31.15], [-4.39, -0.02, 33.22], [-2.18, 1.21, 35.22], [-4.38, 2.48, 36.89], [-6.58, 3.81, 8.36], [-4.39, 5.08, 10.07], [-6.59, -1.26, 12.13], [-6.59, 3.8, 14.17], [-4.39, 5.07, 15.89], [-6.59, -1.27, 18.9], [-4.39, -0.0, 20.62], [-4.39, 5.07, 22.66], [-6.59, -1.27, 24.7], [-4.39, -0.0, 26.41], [-4.39, 5.07, 29.43], [-6.59, -1.27, 31.15], [-6.59, 3.81, 33.21], [-4.4, 5.08, 35.26], [-6.62, -1.28, 36.98], [-15.37, -3.8, 8.36], [-13.17, -2.53, 10.07], [-15.37, -1.26, 12.13], [-15.38, -3.8, 14.17], [-13.18, -2.54, 15.89], [-15.38, -1.27, 18.9], [-13.18, -0.0, 20.62], [-13.18, -2.54, 22.66], [-15.38, -1.27, 24.7], [-13.18, -0.0, 26.41], [-13.18, -2.54, 29.43], [-0.0, 2.54, 31.15], [-15.37, 3.79, 33.2], [-13.16, -2.53, 35.22], [-0.01, 2.51, 36.95], [-2.19, 3.81, 8.36], [-15.37, 1.27, 10.07], [-2.19, 6.34, 12.13], [-2.2, 3.8, 14.17], [-0.0, 5.07, 15.89], [-2.2, 6.34, 18.9], [-0.0, 7.61, 20.62], [-0.0, 5.07, 22.66], [-2.2, 6.34, 24.7], [-0.0, 7.61, 26.41], [-15.38, 1.27, 29.43], [-2.2, 6.34, 31.15], [-2.19, 3.8, 33.23], [-0.02, 5.08, 35.28], [-2.21, 6.32, 37.01], [-10.32, 2.3, 68.44], [-7.09, 5.62, 67.55], [-8.13, 1.72, 66.99], [-8.83, 4.35, 65.58], [-9.45, -0.84, 64.48], [-6.65, 3.83, 63.81], [-7.29, -1.33, 62.71], [-7.96, 1.22, 61.25], [-9.0, 4.93, 60.76], [-9.61, -0.32, 59.73], [-6.71, 4.06, 58.44], [-7.31, -1.19, 57.42], [-8.35, 2.52, 56.93], [-9.03, 5.07, 55.46], [-9.66, -0.08, 54.38], [-6.86, 4.61, 53.7], [-7.5, -0.55, 52.62], [-8.17, 2.0, 51.15], [-9.21, -1.89, 50.66], [-9.82, 0.47, 49.64], [-6.92, 4.85, 48.35], [-7.53, -0.4, 47.32], [-8.57, 3.31, 46.84], [-9.24, -1.75, 45.37], [-9.87, 0.67, 44.27], [-7.06, 5.35, 43.62], [-7.71, 0.17, 42.5], [-8.45, 2.78, 41.18], [-9.38, -1.14, 40.55], [-10.06, 1.24, 39.71], [-14.17, 1.35, 68.44], [-10.93, 4.67, 67.55], [-11.98, 0.76, 66.99], [-12.67, 3.39, 65.58], [-13.29, -1.79, 64.48], [-10.5, 2.88, 63.81], [-11.13, -2.28, 62.71], [-11.8, 0.27, 61.25], [-12.84, 3.98, 60.76], [-13.46, -1.27, 59.73], [-10.55, 3.11, 58.44], [-11.16, -2.14, 57.42], [-12.2, 1.57, 56.93], [-12.87, 4.12, 55.46], [-13.51, -1.03, 54.38], [-10.7, 3.66, 53.7], [-11.34, -1.5, 52.62], [-12.02, 1.05, 51.15], [-13.06, -2.84, 50.66], [-13.67, -0.48, 49.64], [-10.76, 3.9, 48.35], [-11.37, -1.35, 47.32], [-12.41, 2.36, 46.84], [-13.08, -2.7, 45.37], [-13.7, -0.28, 44.26], [-10.91, 4.38, 43.65], [-11.55, -0.82, 42.49], [-12.25, 1.78, 41.18], [-13.25, -2.14, 40.54], [-13.81, 0.25, 39.63], [-2.64, 4.2, 68.44], [-14.77, 3.72, 67.55], [-0.45, 3.62, 66.99], [-1.14, 6.25, 65.58], [-1.76, 1.06, 64.48], [-14.34, 1.93, 63.81], [-14.97, -3.24, 62.71], [-0.27, 3.12, 61.25], [-1.31, 6.83, 60.76], [-1.92, 1.58, 59.73], [-14.4, 2.16, 58.44], [-15.0, -3.09, 57.42], [-0.67, 4.42, 56.93], [-1.34, 6.98, 55.46], [-1.97, 1.82, 54.38], [-14.55, 2.71, 53.7], [-15.19, -2.45, 52.62], [-0.48, 3.91, 51.15], [-1.52, 0.01, 50.66], [-2.14, 2.37, 49.64], [-14.61, 2.95, 48.35], [-15.21, -2.3, 47.32], [-0.88, 5.21, 46.84], [-1.55, 0.15, 45.37], [-2.16, 2.6, 44.28], [-14.77, 3.47, 43.61], [-0.02, 2.08, 42.47], [-0.63, 4.71, 41.04], [-1.75, 0.83, 40.48], [-2.34, 3.21, 39.58], [-6.48, 3.25, 68.44], [-3.24, 6.57, 67.55], [-4.29, 2.67, 66.99], [-4.98, 5.3, 65.58], [-5.6, 0.11, 64.48], [-2.81, 4.78, 63.81], [-3.44, -0.38, 62.71], [-4.12, 2.17, 61.25], [-5.15, 5.88, 60.76], [-5.77, 0.63, 59.73], [-2.86, 5.02, 58.44], [-3.47, -0.23, 57.42], [-4.51, 3.47, 56.93], [-5.18, 6.02, 55.46], [-5.82, 0.87, 54.38], [-3.01, 5.56, 53.7], [-3.65, 0.41, 52.62], [-4.33, 2.96, 51.15], [-5.37, -0.94, 50.66], [-5.98, 1.42, 49.64], [-3.08, 5.8, 48.35], [-3.68, 0.55, 47.32], [-4.72, 4.26, 46.84], [-5.4, -0.8, 45.37], [-6.01, 1.65, 44.28], [-3.23, 6.34, 43.58], [-3.86, 1.17, 42.47], [-4.53, 3.8, 41.06], [-5.57, -0.09, 40.51], [-6.25, 2.28, 39.66]], "relaxed_positions_A": [[-13.17, 0.0, 8.36], [-10.98, 1.27, 10.07], [-13.18, 2.54, 12.13], [-13.18, 0.0, 14.17], [-10.98, 1.27, 15.89], [-13.18, 2.54, 18.9], [-10.98, 3.8, 20.62], [-10.98, 1.27, 22.66], [-13.18, 2.54, 24.7], [-10.98, 3.8, 26.41], [-10.98, 1.27, 29.43], [-13.18, 2.54, 31.15], [-13.19, 0.01, 33.19], [-11.01, 1.27, 35.24], [-13.17, 2.57, 36.97], [-8.78, 0.0, 8.36], [-6.58, 1.27, 10.07], [-8.78, 2.54, 12.13], [-8.79, 0.0, 14.17], [-6.59, 1.27, 15.89], [-8.79, 2.54, 18.9], [-6.59, 3.8, 20.62], [-6.59, 1.27, 22.66], [-8.79, 2.54, 24.7], [-6.59, 3.8, 26.41], [-6.59, 1.27, 29.43], [-8.79, 2.54, 31.15], [-8.8, 0.01, 33.18], [-6.59, 1.24, 35.21], [-8.76, 2.56, 36.89], [-10.98, 3.81, 8.36], [-8.78, 5.08, 10.07], [-10.98, -1.26, 12.13], [-10.98, 3.8, 14.17], [-8.79, 5.07, 15.89], [-10.98, -1.27, 18.9], [-8.79, 0.0, 20.62], [-8.79, 5.07, 22.66], [-10.98, -1.27, 24.7], [-8.79, 0.0, 26.41], [-8.79, 5.07, 29.43], [-10.98, -1.27, 31.15], [-11.0, 3.81, 33.18], [-8.77, 5.1, 35.21], [-10.99, -1.27, 36.96], [-4.39, 0.0, 8.36], [-2.19, 1.27, 10.07], [-4.39, 2.54, 12.13], [-4.39, 0.0, 14.17], [-2.2, 1.27, 15.89], [-4.39, 2.54, 18.9], [-2.2, 3.8, 20.62], [-2.2, 1.27, 22.66], [-4.39, 2.54, 24.7], [-2.2, 3.8, 26.41], [-2.2, 1.27, 29.43], [-4.39, 2.54, 31.15], [-4.39, -0.02, 33.19], [-2.17, 1.23, 35.23], [-4.38, 2.47, 36.91], [-6.58, 3.81, 8.36], [-4.39, 5.08, 10.07], [-6.59, -1.26, 12.13], [-6.59, 3.8, 14.17], [-4.39, 5.07, 15.89], [-6.59, -1.27, 18.9], [-4.39, 0.0, 20.62], [-4.39, 5.07, 22.66], [-6.59, -1.27, 24.7], [-4.39, 0.0, 26.41], [-4.39, 5.07, 29.43], [-6.59, -1.27, 31.15], [-6.59, 3.8, 33.19], [-4.39, 5.07, 35.26], [-6.61, -1.29, 36.96], [-15.37, -3.8, 8.36], [-13.17, -2.53, 10.07], [-15.37, -1.26, 12.13], [-15.38, -3.8, 14.17], [-13.18, -2.54, 15.89], [-15.38, -1.27, 18.9], [-13.18, 0.0, 20.62], [-13.18, -2.54, 22.66], [-15.38, -1.27, 24.7], [-13.18, 0.0, 26.41], [-13.18, -2.54, 29.43], [0.0, 2.54, 31.15], [-15.37, 3.79, 33.18], [-13.16, -2.53, 35.22], [-0.0, 2.5, 36.96], [-2.19, 3.81, 8.36], [-15.37, 1.27, 10.07], [-2.19, 6.34, 12.13], [-2.2, 3.8, 14.17], [0.0, 5.07, 15.89], [-2.2, 6.34, 18.9], [0.0, 7.61, 20.62], [0.0, 5.07, 22.66], [-2.2, 6.34, 24.7], [0.0, 7.61, 26.41], [-15.38, 1.27, 29.43], [-2.2, 6.34, 31.15], [-2.19, 3.79, 33.21], [-0.01, 5.07, 35.28], [-2.21, 6.31, 37.0], [-10.34, 2.33, 68.4], [-7.1, 5.65, 67.51], [-8.15, 1.74, 66.96], [-8.84, 4.37, 65.55], [-9.46, -0.82, 64.45], [-6.67, 3.86, 63.77], [-7.3, -1.31, 62.68], [-7.97, 1.24, 61.21], [-9.01, 4.95, 60.72], [-9.63, -0.3, 59.7], [-6.72, 4.09, 58.4], [-7.33, -1.16, 57.38], [-8.37, 2.55, 56.9], [-9.04, 5.1, 55.43], [-9.68, -0.06, 54.35], [-6.87, 4.63, 53.66], [-7.51, -0.52, 52.58], [-8.19, 2.03, 51.12], [-9.23, -1.87, 50.63], [-9.84, 0.49, 49.6], [-6.94, 4.88, 48.31], [-7.54, -0.37, 47.28], [-8.58, 3.34, 46.8], [-9.25, -1.72, 45.33], [-9.87, 0.68, 44.21], [-7.07, 5.36, 43.61], [-7.7, 0.15, 42.48], [-8.44, 2.78, 41.23], [-9.38, -1.15, 40.54], [-10.06, 1.25, 39.74], [-14.18, 1.38, 68.4], [-10.95, 4.7, 67.51], [-11.99, 0.79, 66.96], [-12.69, 3.42, 65.55], [-13.31, -1.77, 64.45], [-10.51, 2.91, 63.77], [-11.14, -2.26, 62.68], [-11.82, 0.29, 61.21], [-12.86, 4.0, 60.72], [-13.47, -1.25, 59.7], [-10.57, 3.14, 58.4], [-11.17, -2.11, 57.38], [-12.21, 1.6, 56.9], [-12.89, 4.15, 55.43], [-13.52, -1.01, 54.35], [-10.72, 3.68, 53.66], [-11.36, -1.47, 52.58], [-12.03, 1.08, 51.12], [-13.07, -2.82, 50.63], [-13.68, -0.46, 49.6], [-10.78, 3.93, 48.31], [-11.39, -1.32, 47.28], [-12.43, 2.38, 46.8], [-13.1, -2.67, 45.33], [-13.71, -0.27, 44.19], [-10.92, 4.38, 43.63], [-11.54, -0.85, 42.48], [-12.25, 1.78, 41.22], [-13.24, -2.14, 40.51], [-13.81, 0.27, 39.66], [-2.65, 4.23, 68.4], [-14.79, 3.74, 67.51], [-0.46, 3.64, 66.96], [-1.16, 6.27, 65.55], [-1.77, 1.09, 64.45], [-14.36, 1.96, 63.77], [-14.99, -3.21, 62.68], [-0.29, 3.14, 61.21], [-1.33, 6.86, 60.72], [-1.94, 1.61, 59.7], [-14.41, 2.19, 58.4], [-15.02, -3.06, 57.38], [-0.68, 4.45, 56.9], [-1.35, 7.0, 55.43], [-1.99, 1.85, 54.35], [-14.56, 2.73, 53.66], [-15.2, -2.42, 52.58], [-0.5, 3.93, 51.12], [-1.54, 0.04, 50.63], [-2.15, 2.39, 49.6], [-14.62, 2.98, 48.31], [-15.23, -2.27, 47.28], [-0.89, 5.24, 46.8], [-1.57, 0.18, 45.33], [-2.16, 2.61, 44.2], [-14.78, 3.47, 43.6], [-0.01, 2.05, 42.45], [-0.64, 4.69, 41.07], [-1.74, 0.81, 40.45], [-2.34, 3.2, 39.61], [-6.49, 3.28, 68.4], [-3.26, 6.6, 67.51], [-4.31, 2.69, 66.96], [-5.0, 5.32, 65.55], [-5.62, 0.14, 64.45], [-2.83, 4.81, 63.77], [-3.46, -0.36, 62.68], [-4.13, 2.19, 61.21], [-5.17, 5.9, 60.72], [-5.78, 0.65, 59.7], [-2.88, 5.04, 58.4], [-3.49, -0.21, 57.38], [-4.53, 3.5, 56.9], [-5.2, 6.05, 55.43], [-5.83, 0.9, 54.35], [-3.03, 5.59, 53.66], [-3.67, 0.43, 52.58], [-4.34, 2.98, 51.12], [-5.38, -0.92, 50.63], [-5.99, 1.44, 49.6], [-3.09, 5.83, 48.31], [-3.7, 0.58, 47.28], [-4.74, 4.29, 46.8], [-5.41, -0.77, 45.33], [-6.02, 1.66, 44.22], [-3.24, 6.35, 43.57], [-3.86, 1.14, 42.45], [-4.53, 3.79, 41.1], [-5.57, -0.1, 40.48], [-6.26, 2.29, 39.69]], "largest_force_eV_per_A": 0.05}, "notes_on_the_results": {"warnings": ["Spin–orbit coupling may close or invert Bi₂Te₃'s gap, so its edges may be out by a few tenths of an eV.", "The comparison with measurements had no search of the whole zone, and took every spin–orbit shift from r²SCAN, so it doesn't test how the edges of Bi₂Te₃ and As₂Te₃ are found here."], "why_null": "Values of valence_offset_eV, conduction_offset_eV, interface_dipole_eV and alignment that aren't known to be sound are left out."}, "run_times": ["structure search with the learned potential PET-MAD and D3 (225 atoms): 452 s on 16 vCPUs (AMD EPYC).", "r²SCAN+rVV10 potentials and edges of a bulk crystal in our DFT code, 2 runs (5 to 10 atoms): 6 to 7 s each on 16 vCPUs (AMD EPYC).", "HSE06 band edges of a bulk crystal in our DFT code, 2 runs (5 to 10 atoms): 10 to 19 s each on 16 vCPUs (AMD EPYC).", "r²SCAN+rVV10 relaxation of a slab in our DFT code (225 atoms): 309 s on 60 vCPUs (AMD EPYC).", "r²SCAN+rVV10 single point of a slab in our DFT code (225 atoms): 428 s on 60 vCPUs (AMD EPYC).", "r²SCAN+rVV10 relaxation of a slab in our DFT code, 2 runs (105 to 120 atoms): 40 to 218 s each on 16 vCPUs (AMD EPYC).", "r²SCAN+rVV10 single point of a slab in our DFT code, 2 runs (105 to 120 atoms): 106 to 179 s each on 16 vCPUs (AMD EPYC).", "r²SCAN+rVV10 relaxation of a slab in our DFT code, with no result as it stopped with an error, 2 runs: 266 to 269 s each on 16 vCPUs (AMD EPYC).", "HSE06 band edges of Bi₂Te₃, at listed points and over the zone, in our DFT code (5 atoms): 14 s on 16 vCPUs (AMD EPYC).", "HSE06 band edges of Bi₂Te₃ over the zone, without and with spin–orbit coupling, each started from r²SCAN, in our DFT code (5 atoms): 174 s on 16 vCPUs (Intel Xeon).", "HSE06 band edges of As₂Te₃, at listed points and over the zone, in our DFT code (10 atoms): 22 s on 16 vCPUs (AMD EPYC).", "HSE06 band edges of As₂Te₃ over the zone, without and with spin–orbit coupling, each started from r²SCAN, in our DFT code (10 atoms): 510 s on 16 vCPUs (Intel Xeon)."]}